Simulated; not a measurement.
{"series": "Wet etching by HF₂⁻, with 6 further water molecules: Si–CH₃, with OH or F on the centre", "what_changes": "the number of F groups on the centre", "about": "These values are gathered from the members' own records, and the series may have further members that aren't given here. A pair of members is compared in the methods that have both. The methods disagree on it if two put it in opposite orders, each by more than any stated margin, and it's otherwise too close to tell if one is within that margin. Signs are counted likewise. A percentage is null where the mean size is within the margin. Agreement between methods doesn't show that they're right.", "quantities": [{"quantity": "the free-energy barrier at 25 °C, in kJ/mol, as the largest rise from the separate reactants, their complex or an intermediate", "methods_and_checks": ["Each cluster is a free molecule, whose name gives the bond that breaks after a dash, or as atoms 1 and 2 of its SMILES, and one step's rate isn't a film's etch rate. The functionals' values are def2-TZVPD single points by PySCF 2.15.1, in SMD water unless another continuum is named, on B3LYP-D4's structures, which a learned potential proposed, and with B3LYP-D4's vibrations. Any CCSD(T) is Psi4 1.11's DLPNO, with MP2's correction to the basis limit and ωB97M-V's solvation. The separate reactants are the cluster alone, and the etchant with its waters, each at 1 mol/L but for water, which is pure. Every method's barrier is along the path whose top is the lowest found by ωB97M-V, though it may start from a minimum beside that path, and every method's highest free energy is on that same path, which needn't be the lowest by the other methods. These calculations missed their check against measurements. ωB97M-V's barriers are 13 kJ/mol (17%) off on average for molecules in water, and order 49 of 53 clearly different pairs rightly, but its differences are about as far off as the measured ones are large. Against films' etch rates it's 27 kJ/mol (30%) off for Si, Ge and their compounds, and 44 (54%) too low for metals' oxides. It orders only 24 of 35 clear pairs of films rightly, and wrongly makes nitride faster than silica in dilute HF, and Ge slower than Si in H₂O₂."], "members": [{"member": "Si(OH)₃–CH₃", "note": "Associative.", "ωB97M-V": 149.1, "PBE0-D3(BJ)": 154.0, "r²SCAN-D4": 139.0, "LC-ωPBE-D3(BJ)": 156.6, "ωB97M-V in C-PCM": 153.2}, {"member": "SiF₃–CH₃", "note": "Associative.", "ωB97M-V": 112.5, "PBE0-D3(BJ)": 115.0, "r²SCAN-D4": 99.2, "LC-ωPBE-D3(BJ)": 116.3, "ωB97M-V in C-PCM": 117.2}], "agreement": {"margin": 4.0, "all methods": {"on_each_member's_sign": {"agree": 2, "disagree": 0}, "on_each_pair's_order": {"agree": 1, "disagree": 0}}, "PBE0-D3(BJ) against ωB97M-V": {"on_each_member's_sign": {"agree": 2, "disagree": 0}, "on_each_pair's_order": {"agree": 1, "disagree": 0}, "mean_difference": 3.7, "mean_absolute_difference_as_percent_of_the_mean_size": 2.8, "mean_absolute_difference_in_changes_between_members_as_percent_of_their_mean_size": 6.6}, "r²SCAN-D4 against ωB97M-V": {"on_each_member's_sign": {"agree": 2, "disagree": 0}, "on_each_pair's_order": {"agree": 1, "disagree": 0}, "mean_difference": -11.7, "mean_absolute_difference_as_percent_of_the_mean_size": 8.9, "mean_absolute_difference_in_changes_between_members_as_percent_of_their_mean_size": 8.7}, "LC-ωPBE-D3(BJ) against ωB97M-V": {"on_each_member's_sign": {"agree": 2, "disagree": 0}, "on_each_pair's_order": {"agree": 1, "disagree": 0}, "mean_difference": 5.65, "mean_absolute_difference_as_percent_of_the_mean_size": 4.3, "mean_absolute_difference_in_changes_between_members_as_percent_of_their_mean_size": 10.1}, "ωB97M-V in C-PCM against ωB97M-V": {"on_each_member's_sign": {"agree": 2, "disagree": 0}, "on_each_pair's_order": {"agree": 1, "disagree": 0}, "mean_difference": 4.4, "mean_absolute_difference_as_percent_of_the_mean_size": 3.4, "mean_absolute_difference_in_changes_between_members_as_percent_of_their_mean_size": 1.6}}}, {"quantity": "the path's highest free energy above the separate reactants at 25 °C, in kJ/mol", "methods_and_checks": ["Each cluster is a free molecule, whose name gives the bond that breaks after a dash, or as atoms 1 and 2 of its SMILES, and one step's rate isn't a film's etch rate. The functionals' values are def2-TZVPD single points by PySCF 2.15.1, in SMD water unless another continuum is named, on B3LYP-D4's structures, which a learned potential proposed, and with B3LYP-D4's vibrations. Any CCSD(T) is Psi4 1.11's DLPNO, with MP2's correction to the basis limit and ωB97M-V's solvation. The separate reactants are the cluster alone, and the etchant with its waters, each at 1 mol/L but for water, which is pure. Every method's barrier is along the path whose top is the lowest found by ωB97M-V, though it may start from a minimum beside that path, and every method's highest free energy is on that same path, which needn't be the lowest by the other methods. These calculations missed their check against measurements. ωB97M-V's barriers are 13 kJ/mol (17%) off on average for molecules in water, and order 49 of 53 clearly different pairs rightly, but its differences are about as far off as the measured ones are large. Against films' etch rates it's 27 kJ/mol (30%) off for Si, Ge and their compounds, and 44 (54%) too low for metals' oxides. It orders only 24 of 35 clear pairs of films rightly, and wrongly makes nitride faster than silica in dilute HF, and Ge slower than Si in H₂O₂."], "members": [{"member": "Si(OH)₃–CH₃", "ωB97M-V": 149.1, "PBE0-D3(BJ)": 154.0, "r²SCAN-D4": 139.0, "LC-ωPBE-D3(BJ)": 156.6, "ωB97M-V in C-PCM": 153.2}, {"member": "SiF₃–CH₃", "ωB97M-V": 112.5, "PBE0-D3(BJ)": 115.0, "r²SCAN-D4": 99.2, "LC-ωPBE-D3(BJ)": 116.3, "ωB97M-V in C-PCM": 117.2}], "agreement": {"margin": 4.0, "all methods": {"on_each_member's_sign": {"agree": 2, "disagree": 0}, "on_each_pair's_order": {"agree": 1, "disagree": 0}}, "PBE0-D3(BJ) against ωB97M-V": {"on_each_member's_sign": {"agree": 2, "disagree": 0}, "on_each_pair's_order": {"agree": 1, "disagree": 0}, "mean_difference": 3.7, "mean_absolute_difference_as_percent_of_the_mean_size": 2.8, "mean_absolute_difference_in_changes_between_members_as_percent_of_their_mean_size": 6.6}, "r²SCAN-D4 against ωB97M-V": {"on_each_member's_sign": {"agree": 2, "disagree": 0}, "on_each_pair's_order": {"agree": 1, "disagree": 0}, "mean_difference": -11.7, "mean_absolute_difference_as_percent_of_the_mean_size": 8.9, "mean_absolute_difference_in_changes_between_members_as_percent_of_their_mean_size": 8.7}, "LC-ωPBE-D3(BJ) against ωB97M-V": {"on_each_member's_sign": {"agree": 2, "disagree": 0}, "on_each_pair's_order": {"agree": 1, "disagree": 0}, "mean_difference": 5.65, "mean_absolute_difference_as_percent_of_the_mean_size": 4.3, "mean_absolute_difference_in_changes_between_members_as_percent_of_their_mean_size": 10.1}, "ωB97M-V in C-PCM against ωB97M-V": {"on_each_member's_sign": {"agree": 2, "disagree": 0}, "on_each_pair's_order": {"agree": 1, "disagree": 0}, "mean_difference": 4.4, "mean_absolute_difference_as_percent_of_the_mean_size": 3.4, "mean_absolute_difference_in_changes_between_members_as_percent_of_their_mean_size": 1.6}}}]}